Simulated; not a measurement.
{"series": "Adsorption of compounds of Hf on θ-TaN(0001), with a full layer of NH in the places of the next N", "what_changes": "the ligands", "about": "These values are gathered from the members' own records, and the series may have further members that aren't given here. A pair of members is compared in the methods that have both. The methods disagree on it if two put it in opposite orders, each by more than any stated margin, and it's otherwise too close to tell if one is within that margin. Signs are counted likewise. A percentage is null where the mean size is within the margin. Agreement between methods doesn't show that they're right.", "quantities": [{"quantity": "adsorption energy, in eV", "methods_and_checks": ["Plane-wave PAW DFT, with one adsorbate in a periodic slab's cell. A learned potential proposed the poses, r²SCAN+rVV10 relaxed the best, and the other functionals took its lowest structure, which they relaxed again on metals and left as it was elsewhere, so another form may be lower in them. Each value is for the lowest structure found in which the adsorbate stays whole, counted from the clean slab and the free adsorbate, and is negative for binding. A member that reacted in every start, or in effect in its lowest structure, is missing. Reactions weren't searched for and no barrier was calculated, so a member with no remark on a lower product may be only metastable too. Members can also differ in their cell, as each one's coverage shows, and unlike surfaces in their slab's thickness and in how fully they're ended."], "members": [{"member": "HfCl4", "note": "1.1 per nm²; Hf bonded to the surface's N at 2.28 Å, hydrogen-bonded; its class is unchecked against measurements", "r²SCAN+rVV10": -1.46, "rev-vdW-DF2": -1.13, "vdW-DF2": -0.42}, {"member": "Hf(NMe2)4", "note": "1.1 per nm²; no bond to the surface; without the slab its periodic images attract it by 0.09 eV in r²SCAN+rVV10; its class is unchecked against measurements", "r²SCAN+rVV10": -0.97, "rev-vdW-DF2": -0.8, "vdW-DF2": -0.83}, {"member": "HfCp(NMe2)3", "note": "1.1 per nm²; no bond to the surface; without the slab its periodic images attract it by 0.09 eV in r²SCAN+rVV10; its class is unchecked against measurements", "r²SCAN+rVV10": -0.98, "rev-vdW-DF2": -0.81, "vdW-DF2": -0.83}], "agreement": {"margin": 0.05, "all methods": {"on_each_member's_sign": {"agree": 3, "disagree": 0}, "on_each_pair's_order": {"agree": 0, "disagree": 2, "too_close_to_tell": 1}}, "rev-vdW-DF2 against r²SCAN+rVV10": {"on_each_member's_sign": {"agree": 3, "disagree": 0}, "on_each_pair's_order": {"agree": 2, "disagree": 0, "too_close_to_tell": 1}, "mean_difference": 0.223, "mean_absolute_difference_as_percent_of_the_mean_size": 19.6, "mean_absolute_difference_in_changes_between_members_as_percent_of_their_mean_size": 32.7}, "vdW-DF2 against r²SCAN+rVV10": {"on_each_member's_sign": {"agree": 3, "disagree": 0}, "on_each_pair's_order": {"agree": 0, "disagree": 2, "too_close_to_tell": 1}, "mean_difference": 0.443, "mean_absolute_difference_as_percent_of_the_mean_size": 39.0, "mean_absolute_difference_in_changes_between_members_as_percent_of_their_mean_size": 183.7}}}]}